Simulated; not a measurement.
{"property": "nucleation of a metal on a surface: a small cluster, flat against heaped", "metal": "Al", "atoms": 5, "substrate": "monolayer 1T-PtSe₂", "series": ["Al clusters on monolayer 1T-PtSe₂, by the number of atoms", "Clusters of 5 atoms on monolayer 1T-PtSe₂, by the metal", "Clusters of 5 Al atoms, by the substrate"], "slab": "It's one free-standing layer. Its cell has 48 atoms.", "method": "Plane-wave PAW DFT, with a dipole correction, a 2×2 k-mesh and 0.03 eV of Gaussian smearing, from which the energies are extrapolated to none. r²SCAN+rVV10 (cutoff 570 eV) chose the structures. PBEsol (420 eV) and rev-vdW-DF2 (420 eV) relaxed those again wherever they give a value, with no wider search. Each of these has its own lattice constant. In the DFT code each final energy had a search for lower electronic states with collinear spins, which doesn't try every magnetic order. There is no spin–orbit, zero-point or thermal term, and no vibrations were calculated. The free atom is in each method's lowest state, which needn't be the real atom's.", "search": "The learned potentials PET-MAD-S v1.6.0 and PET-OMat-S v1.0.0 (with D3) and a third one relaxed 490 random, grown and altered starts, and any that split or came within 4.3 Å of its periodic image was dropped. r²SCAN+rVV10 at 450 eV on a 1×1 k-mesh shifted off Γ began to relax 25 of their low structures, and went on with 9, of which 4 had the full settings. A potential also chose some of the relaxations' steps, but every structure here ends on DFT's own forces (at most 0.06 eV/Å, or 0.08 in the other relaxed methods).", "definitions": "A cluster is heaped if an atom sits on top of others, or stands over 1.2 Å above one and clearly further from the slab, so an upright one counts. Any other is called flat, and can be tilted, puckered or even three-dimensional. Either may be a saddle. One under which a bond of the slab has parted counts apart, as reacted. Reactions, alloying and defects weren't searched for. But for their difference, the energies are of the lower of flat and heaped, and a positive binding is a gain.", "known_errors": "This method missed our own marks against measurements. In r²SCAN+rVV10, dimers' binding on metals had a median error of 47% (0.09 eV; always guessing the measured median gives 34%), too strong in 6 of 14, with the right sign in 10 of 11 changes over 0.1 eV. Lone atoms' binding, nearly all on metals, had a median error of 26% (0.53 eV; always guessing the measured median gives 15%), too strong in 21 of 26, with the right sign in 48 of 62 changes over 0.1 eV. Whether the flat cluster of six is the lower gave the observed wetting in 50 of 59 pairs, and wrongly said 'wets' in 9 and 'does not wet' in 0, while guessing that metals alone are wetted gets 50. No nitride, silica or passivated face was among these. A search of twice the effort from another seed, on 25 random pairs of this sort, ended over 0.1 eV lower for 8 of 129 structures and as much higher for 1 (by at most 1.2 eV, or 11% of that one's binding against free atoms). It found 6 forms that the first hadn't, and missed 3. With a denser mesh (and a metal one layer thicker) or a wider sheet, the binding per atom of 12 clusters of four against free atoms moved by at most 0.09 eV (2%). Heaped less flat moved by at most 0.11 eV (10% of its mean size), but for one case whose new search missed the lowest heap, by 2.0 eV.", "doubts": ["Some of these results are doubtful; see the notes after them."], "note": "Its flat form's atoms differ in height by 1.0 Å, so that form isn't a level layer.", "energies_eV": {"heaped less flat, for the whole cluster (positive if flat is lower)": {"r²SCAN+rVV10": -0.02, "PBEsol": -0.04, "rev-vdW-DF2": 0.04}, "binding per atom, against lone adatoms": {"r²SCAN+rVV10": 0.51, "PBEsol": 0.4, "rev-vdW-DF2": 0.32}, "binding of the last atom, against a lone adatom": {"r²SCAN+rVV10": 0.68, "PBEsol": 0.39, "rev-vdW-DF2": 0.39}, "energy per atom over the bulk metal": {"r²SCAN+rVV10": 1.21, "PBEsol": 1.16, "rev-vdW-DF2": 0.99}, "binding per atom, against free atoms": {"r²SCAN+rVV10": 2.53, "PBEsol": 2.65, "rev-vdW-DF2": 2.35}, "binding against two clusters, of 3 and 2 atoms": {"r²SCAN+rVV10": 1.38, "PBEsol": 1.1, "rev-vdW-DF2": 0.99}}, "agreement_on_the_sign": {"heaped less flat, for the whole cluster (positive if flat is lower)": "too close to tell, as a value is within 0.05 eV of zero", "binding per atom, against lone adatoms": "all 3 methods agree"}, "reacted_over_the_lowest_intact_in_r²SCAN+rVV10_eV": -6.34, "structures_in_r²SCAN+rVV10": {"surface_cell_ang": [[14.74, 0.0], [7.37, 12.76]], "flat": {"shape": "planar", "raised_atoms": 0, "distances_between_neighbours_ang": [2.53, 2.65, 2.65, 2.69, 2.69], "each_atom's_nearest_in_the_slab_ang": ["Se 2.56, Se 2.66", "Se 2.61, Se 2.77", "Se 2.62, Se 2.79", "Se 2.48, Pt 2.50, Se 2.71, Se 2.72", "Se 2.55, Se 2.65"], "heights_over_the_clean_slab's_highest_atom_but_H_ang": [2.22, 2.14, 2.15, 1.23, 2.21], "largest_move_of_a_slab_atom_but_H_ang": 0.8, "atoms'_Hirshfeld_moments_muB": [0.0, 0.2, 0.2, 0.0, 0.0], "moment_of_the_cell_muB": 1.5, "work_function_eV": 4.15, "binding_within_the_cluster_lifted_off_and_frozen_eV": 7.92, "binding_of_that_frozen_cluster_to_the_slab_eV": 4.69, "distance_to_its_periodic_image_ang": 10.6, "atoms_from_its_middle_ang": ["Al -0.93 2.00 0.23", "Al 1.66 1.43 0.15", "Al -0.42 -2.15 0.16", "Al 1.88 -1.09 -0.76", "Al -2.19 -0.19 0.22"], "nearest_slab_atoms_ang": ["Se -0.17 0.10 -1.47", "Pt 2.33 -1.33 -3.21", "Se -3.41 -0.20 -2.02", "Se -1.53 3.07 -2.01", "Se 2.19 2.94 -1.91", "Se -1.45 -3.35 -1.94", "Se 2.32 -3.49 -1.93", "Se 4.19 -0.25 -1.93"]}, "heaped": {"shape": "three-dimensional", "raised_atoms": 1, "distances_between_neighbours_ang": [2.62, 2.69, 2.69, 2.69, 3.03, 3.12, 3.15], "each_atom's_nearest_in_the_slab_ang": ["Se 3.73", "Se 2.60", "Se 2.46, Pt 2.48, Se 2.62, Se 2.63", "Se 2.58, Se 2.58, Se 2.64", "Se 2.46, Pt 2.48, Se 2.62, Se 2.64"], "heights_over_the_clean_slab's_highest_atom_but_H_ang": [3.29, 3.2, 1.19, 1.83, 1.19], "largest_move_of_a_slab_atom_but_H_ang": 0.99, "bader_charge_e": 4.13, "atoms'_Hirshfeld_moments_muB": [0.0, 0.0, 0.0, 0.0, 0.0], "moment_of_the_cell_muB": 0.5, "work_function_eV": 4.47, "binding_within_the_cluster_lifted_off_and_frozen_eV": 7.75, "binding_of_that_frozen_cluster_to_the_slab_eV": 4.88, "distance_to_its_periodic_image_ang": 10.4, "atoms_from_its_middle_ang": ["Al -1.56 0.91 1.15", "Al 0.69 -0.42 1.06", "Al -0.16 1.85 -0.95", "Al 2.70 -1.56 -0.31", "Al -1.67 -0.77 -0.95"], "nearest_slab_atoms_ang": ["Se 0.68 -0.39 -1.53", "Pt -1.97 -1.07 -3.40", "Pt -0.05 2.25 -3.40", "Se 2.01 -3.30 -2.08", "Se 3.87 -0.09 -2.07", "Se -1.95 3.34 -2.14", "Se -3.87 0.02 -2.14", "Se 1.82 3.25 -1.98", "Se -1.90 -3.20 -1.98", "Pt 1.99 -1.15 -3.44"]}, "reacted": {"shape": "three-dimensional", "distances_between_neighbours_ang": [2.74, 2.76, 2.79, 3.08], "each_atom's_nearest_in_the_slab_ang": ["Se 2.37, Se 2.37, Pt 2.42, Se 2.44", "Se 2.53, Se 2.57, Se 2.87", "Pt 2.36, Pt 2.39, Pt 2.46, Se 2.49", "Pt 2.38, Pt 2.39, Pt 2.46, Se 2.51", "Se 2.62, Se 2.70, Se 2.92"], "heights_over_the_clean_slab's_highest_atom_but_H_ang": [1.21, 2.31, -0.38, -0.33, 1.66], "slab_bonds_parted": {"Pt–Se": 6}, "largest_move_of_a_slab_atom_but_H_ang": 2.17, "bader_charge_e": 8.62, "atoms'_Hirshfeld_moments_muB": [0.0, 0.0, 0.0, 0.0, 0.0], "moment_of_the_cell_muB": -1.0, "highest_filled_and_lowest_empty_level_on_the_mesh_from_the_vacuum_eV": [-4.69, -4.53], "distance_to_its_periodic_image_ang": 9.5, "atoms_from_its_middle_ang": ["Al 1.99 0.69 0.31", "Al -0.65 -0.45 1.42", "Al 0.03 1.82 -1.27", "Al 1.93 -1.64 -1.22", "Al -3.31 -0.42 0.77"], "nearest_slab_atoms_ang": ["Pt 0.08 3.92 -2.36", "Se 0.19 1.93 1.21", "Se 1.70 -1.47 1.26", "Pt 0.09 -2.62 -2.35", "Pt -1.77 0.61 -2.27", "Pt 3.84 -2.63 -2.29", "Pt 2.03 0.66 -2.11", "Se 3.91 1.75 -0.74", "Se -1.73 -1.56 -0.99", "Se -3.59 1.67 -0.92", "Se -5.41 -1.55 -0.91", "Se -1.74 2.71 -3.59", "Se 0.20 -0.37 -3.45", "Se 1.97 -3.62 -3.62", "Se 1.94 2.86 -3.63", "Se 3.90 -0.51 -3.60"]}}, "lone_adatom": {"binding_against_the_free_atom_eV": {"r²SCAN+rVV10": 2.02, "PBEsol": 2.25, "rev-vdW-DF2": 2.04}, "in_r²SCAN+rVV10": {"each_atom's_nearest_in_the_slab_ang": ["Se 2.66, Se 2.67, Se 2.67, Pt 2.92"], "heights_over_the_clean_slab's_highest_atom_but_H_ang": [1.64], "largest_move_of_a_slab_atom_but_H_ang": 0.09, "bader_charge_e": 0.99, "atoms'_Hirshfeld_moments_muB": [0.0], "moment_of_the_cell_muB": 0.0, "work_function_eV": 4.43}}, "free_atom's_unpaired_electrons": {"r²SCAN+rVV10": 1.0, "PBEsol": 1.0, "rev-vdW-DF2": 1.0, "HSE06+D3(BJ)": 1.0}, "bulk_metal_cohesive_energy_eV": {"r²SCAN+rVV10": 3.74, "PBEsol": 3.81, "rev-vdW-DF2": 3.35}, "clean_slab_in_r²SCAN+rVV10": {"band_edges_from_the_vacuum_on_a_3x3_mesh_through_Gamma_eV": [-5.95, -4.36]}, "other_runs": "Those of the lone adatom, the clean slab and the other references are in this pair's record of two atoms, and each smaller cluster's in its own.", "notes_on_the_results": {"doubts": ["With 2, 3, 4 and 5 Al a reacted structure lies lower in r²SCAN+rVV10, so the intact ones that the energies use are only metastable.", "The program questioned the state or energy of the flat cluster in PBEsol (unconfirmed_state)."]}, "run_times": ["relaxations with a learned potential, and not DFT, 5 runs (53 atoms): 1 to 22 s each on one shared H100.", "search for a cluster's structures on the learned potential PET-MAD-S v1.6.0 (53 atoms): 335 s on 8 vCPUs (AMD EPYC).", "search for a cluster's structures on the learned potential PET-OMat-S v1.0.0 (53 atoms): 309 s on 8 vCPUs (Intel Xeon).", "r²SCAN+rVV10 points of a first look at a cluster, in the DFT code, 10 runs (53 atoms): 120 to 494 s each on 8 vCPUs (AMD EPYC, AMD EPYC 9755, Intel Xeon).", "r²SCAN+rVV10 points of a first look at a cluster (first steps chosen on PET-MAD-S v1.6.0, corrected to them), in the DFT code, 9 runs (53 atoms): 101 to 214 s each on 8 vCPUs (AMD EPYC, AMD EPYC 9755).", "r²SCAN+rVV10 points of a first look at a cluster (first steps chosen on PET-OMat-S v1.0.0, corrected to them), in the DFT code, 6 runs (53 atoms): 131 to 932 s each on 8 vCPUs (AMD EPYC, AMD EPYC 9755, Intel Xeon).", "r²SCAN+rVV10 points that relax a cluster (first steps chosen on PET-MAD-S v1.6.0, corrected to them), in the DFT code, 5 runs (53 atoms): 78 to 1,440 s each on 8 vCPUs (AMD EPYC 9755, Intel Xeon).", "r²SCAN+rVV10 points that relax a cluster, in the DFT code, 2 runs (53 atoms): 223 to 295 s each on 8 vCPUs (AMD EPYC 9755).", "r²SCAN+rVV10 points that relax a cluster (first steps chosen on PET-OMat-S v1.0.0, corrected to them), in the DFT code, 2 runs (53 atoms): 64 to 198 s each on 8 vCPUs (AMD EPYC 9755).", "r²SCAN+rVV10 points that relax a cluster, with the search for lower states (first steps chosen on PET-MAD-S v1.6.0, corrected to them), in the DFT code, 2 runs (53 atoms): 734 to 1,573 s each on 16 vCPUs (AMD EPYC, Intel Xeon).", "r²SCAN+rVV10 points that relax a cluster, with the search for lower states (first steps chosen on PET-OMat-S v1.0.0, corrected to them), in the DFT code, 2 runs (53 atoms): 1,422 to 2,272 s each on 16 vCPUs (Intel Xeon).", "PBEsol points that relax a cluster, with the search for lower states (first steps chosen on PET-MAD-S v1.6.0, corrected to them), in the DFT code, 2 runs (53 atoms): 463 to 995 s each on 16 vCPUs (AMD EPYC, Intel Xeon).", "rev-vdW-DF2 points that relax a cluster, with the search for lower states (first steps chosen on PET-MAD-S v1.6.0, corrected to them), in the DFT code, 2 runs (53 atoms): 349 to 498 s each on 16 vCPUs (AMD EPYC, Intel Xeon).", "r²SCAN+rVV10 single points of a cluster lifted off its slab, with the search for lower states, in the DFT code, 2 runs (5 atoms): 262 to 452 s each on 8 vCPUs (AMD EPYC, Intel Xeon)."]}